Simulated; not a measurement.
{"formula": "Sr3ScP3", "space_group": "Pnma", "property": "lattice thermal conductivity", "of": {"temperature_K": 600}, "method": {"name": "the phonons' Boltzmann equation with three-phonon, four-phonon and isotope scattering, and wave-like tunnelling between branches, on forces from r²SCAN+rVV10", "program": "The DFT code, phono3py 4.13 and FourPhonon 1.3, with our own scripts for the force constants", "known_error": "In our test of r²SCAN near 300 K on 44 crystals that are bonded in three dimensions, it lay typically 13% above single crystals' measured values and 50% above polycrystals', and one in ten was off by a factor of 2."}, "notes": ["The crystal is taken as perfectly ordered, and any mixing of its elements on one kind of site, as in a solid solution, would usually lower the conductivity, and greatly if their masses differ widely.", "The conductivity is a mean over directions, for the perfect lattice as it is at 0 K, whether or not that survives to this temperature.", "The force constants were fitted to the forces in 50 randomly displaced supercells, with Born charges found by perturbation theory with r²SCAN.", "The strongest bonds set the cubic forces' share, which says little of a loosely held atom.", "The carriers' medians are weighted by the heat that each mode carries, and that of the free path needn't be the product of the other two. These medians follow whichever modes still carry the heat, so more scattering can raise them.", "Branches are counted from the lowest at each wavevector.", "The phonons' mesh has 195 wavevectors, and a listed mode's share of the heat is that of all its equivalent wavevectors together. The modes nearest Γ also stand for the longer waves that the mesh misses, so their shares, and those of the lowest frequencies, depend on the mesh.", "Tunnelling between branches is in the conductivity, and is left out of the shares of the heat and of the medians.", "An element's sites are numbered in the order in which the structure lists them.", "Wavevectors q are in the reciprocal axes of the conventional cell.", "The remaining notes are on the crystal's structure and ground state.", "The gap in r²SCAN+rVV10 is typically 20 to 30% too narrow, by our tests."], "values": {"conductivity_W_per_m_K": 1.2, "conductivity_by_axis_W_per_m_K": {"a": 0.84, "b": 1.7, "c": 1.1}, "isotopically_pure_conductivity_W_per_m_K": 1.2, "conductivity_in_100_nm_grains_W_per_m_K": 1.0, "conductivity_by_axis_within_one_100_nm_grain_W_per_m_K": {"a": 0.72, "b": 1.4, "c": 0.93}, "frequency_below_which_heat_is_carried_in_100_nm_grains_cm-1": {"50%": 54, "90%": 168}, "percent_of_heat_by_the_lowest_three_branches_in_100_nm_grains": 45, "lattice_thermal_diffusivity_mm2_per_s": 0.82, "isochoric_heat_capacity_MJ_per_m3_K": 1.47, "heat_carriers": {"median_free_path_nm": 9.8, "median_speed_km_per_s": 2.3, "median_lifetime_ps": 4.4, "percent_of_heat_capacity_that_carries_half_the_heat": 1.0}, "frequency_below_which_heat_is_carried_cm-1": {"50%": 48, "90%": 148}, "percent_of_heat_by_frequency_cm-1": {"0 to 50": 54, "50 to 100": 28, "100 to 150": 8, "150 to 200": 2, "200 to 250": 2, "250 to 300": 2, "over 300": 4}, "percent_of_heat_by_branch": {"1": 19, "2": 18, "3": 15, "4": 6, "5": 6, "6": 2, "7 to 84": 34}, "modes_that_carry_the_most_heat": [{"branch": 3, "at": "q = (0, 1/13, 0)", "equivalent_wavevectors": 2, "frequency_cm-1": 30, "speed_km_per_s": 5.0, "lifetime_ps": 18, "percent_of_heat": 4.3}, {"branch": 3, "at": "q = (0, 0, 1/3)", "equivalent_wavevectors": 2, "frequency_cm-1": 36, "speed_km_per_s": 4.2, "lifetime_ps": 11, "percent_of_heat": 2.7}, {"branch": 3, "at": "q = (1/5, 1/13, 0)", "equivalent_wavevectors": 4, "frequency_cm-1": 38, "speed_km_per_s": 4.6, "lifetime_ps": 7.3, "percent_of_heat": 2.6}, {"branch": 3, "at": "q = (1/5, 0, 0)", "equivalent_wavevectors": 2, "frequency_cm-1": 23, "speed_km_per_s": 4.0, "lifetime_ps": 17, "percent_of_heat": 2.3}, {"branch": 5, "at": "q = (0, 1/13, 1/3)", "equivalent_wavevectors": 4, "frequency_cm-1": 49, "speed_km_per_s": 4.6, "lifetime_ps": 5.1, "percent_of_heat": 2.2}, {"branch": 2, "at": "q = (1/5, 1/13, 1/3)", "equivalent_wavevectors": 8, "frequency_cm-1": 30, "speed_km_per_s": 2.5, "lifetime_ps": 9.3, "percent_of_heat": 2.0}, {"branch": 1, "at": "q = (0, 1/13, 1/3)", "equivalent_wavevectors": 4, "frequency_cm-1": 26, "speed_km_per_s": 2.5, "lifetime_ps": 14, "percent_of_heat": 1.9}, {"branch": 1, "at": "q = (0, 0, 1/3)", "equivalent_wavevectors": 2, "frequency_cm-1": 23, "speed_km_per_s": 2.7, "lifetime_ps": 18, "percent_of_heat": 1.9}], "heat_capacity_weighted_anharmonic_linewidth_percent_of_frequency": 3.5, "cubic_forces_at_classical_thermal_displacements_percent_of_harmonic": 25, "four_phonon_percent_of_heat_carrying_phonons_scattering": 12, "tunnelling_percent_of_conductivity": 21}, "structure": {"cell": {"a": 12.593, "b": 4.377, "c": 14.047}, "sites": [["Sr", "4c", 0.0743, 0.25, 0.0989], ["Sr", "4c", 0.2697, 0.25, 0.2921], ["Sr", "4c", 0.351, 0.25, 0], ["Sc", "4c", 0.049, 0.25, 0.7036], ["P", "4c", 0.0408, 0.25, 0.3552], ["P", "4c", 0.0969, 0.25, 0.8814], ["P", "4c", 0.2368, 0.25, 0.6314]], "relaxed_in": "r²SCAN+rVV10", "starting_structure": "a guess, made by putting other elements into another crystal's structure, and relaxing or resizing it with learned potentials"}, "ground_state": {"method": "r²SCAN+rVV10", "program": "dft", "energy_above_hull_meV_per_atom": 0, "magnetic_order": "none"}, "notes_on_the_results": {"notes": ["The conductivity would be 12% higher without four-phonon scattering, and 1% lower in the relaxation-time approximation.", "Our own correction for the longest sound waves, which phono3py's mesh samples poorly, gives 12% of the conductivity.", "The grains' walls are taken to scatter every phonon. The conductivity in grains includes 0.25 W/(m K) of tunnelling, which was calculated again with the walls' scattering added to the modes' widths. The values by axis within one grain include tunnelling.", "Tunnelling isn't calculated again for the mean values without four-phonon scattering and with one isotope of each element, but is held at 0.25 W/(m K).", "By the fitted force constants, the lowest optical mode at Γ is 51 cm⁻¹, moving the atoms mostly along a, with 71% of its kinetic energy on Sr (29% on Sr2 and 25% on Sr1) and 20% on P; and the lowest mode of the waves that double the cell, at q = (0, 0, 1/2), is 33 cm⁻¹, moving the atoms mostly along a, with 68% of its kinetic energy on Sr (24% on Sr3 and 22% on Sr1), 21% on P and 11% on Sc. Under 40 cm⁻¹ the fit can be off by tens of cm⁻¹, and can hide a weak instability. A mode can be low because its atoms are heavy, so these shares needn't show which atom is held most loosely.", "A separate calculation of its harmonic spectrum, by frozen waves, found no imaginary mode at its own wavevectors."]}, "run_times": {"this_property": ["Drawing of randomly displaced supercells: 2 s on 4 vCPUs (AMD EPYC).", "r²SCAN+rVV10 single point, 54 runs: from 14 s (112 atoms, 2 k-points) to 2.6 min (140 atoms, 2×2×2 k-mesh) on 16 vCPUs, summing to 43 min.", "r²SCAN DFPT permittivity and Born charges with their ground state (28 atoms, 20 k-points, further k-points of its own for the field's response): 2.5 min on 16 vCPUs (Intel Xeon).", "phono3py and FourPhonon, phonon Boltzmann transport with three-phonon scattering and randomly sampled four-phonon processes, after a fit of force constants to given forces (28 atoms, 195 three-phonon q-points): 5.7 min on 16 vCPUs (Intel Xeon).", "Together these used 14 vCPU-hours."]}}